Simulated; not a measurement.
{"material": "Fm-3m LaTe(100) on R-3c MgCO₃(10-14)", "family": "metals on semiconductors and insulators", "design": {"substrate": "MgCO3", "film": "LaTe", "fit": 1}, "method": "One abrupt interface between two stoichiometric slabs in vacuum, at 0 K, with the film strained to the substrate. Indices are on the axes of each space group's standard setting. Each crystal was relaxed beforehand in r²SCAN+rVV10 in VASP. The learned potential PET-MAD ranked its faces and endings, and with D3 chose the arrangement, and but for magnetic metals and some other magnets set the film's thinning and inner displacements and each slab's far face, which DFT holds as they are. r²SCAN+rVV10 in our DFT code (PAW, 480 eV, dipole correction) relaxed up to 6 Å on each side of the interface, and the same atoms of each slab alone, for up to three pairs of endings. The values are those of the pair with the highest work of separation less the cost of its two cuts, which is the potential's less what the bare slabs gain in DFT. Band edges are those of the unstrained bulk crystals in HSE06, plus any spin–orbit shift from r²SCAN in VASP, lined up by the atoms' potentials in each slab's middle, and followed to the interface along any field there.", "check_against_measurements": {"summary": "The barriers were compared with published measurements on 249 pairs, whatever face was measured and with a pair's two barriers related by its measured gap, and were 0.45 eV off for electrons and 0.53 for holes (root mean square), with the largest misses on wide gaps. Their differences between two substrates under one metal beat predicting none, though for electrons only narrowly without the gaps of over 5 eV, but those between two metals on one substrate didn't: they were 0.44 eV off against 0.38, though 70% of those measured at 0.2 eV or more had the right sign. The works were compared with those of 62 pairs, mostly from liquid drops on ceramics or glass and then raised by 28% (the median by which the solid metals' calculated surface energies exceed their liquids' measured surface tensions), and were 0.76 J/m² too high on average, most of all on nitrides, SiC and diamond, and their differences were worse than predicting none (1.04 against 0.54 J/m²). The dipole is unchecked. Where two metals' barriers were calculated to differ by 0.65 eV or more, the measured difference was typically a third of that, so a ranking of metals is the calculation's, and may not hold in real contacts. The 25 electron barriers that were calculated at 0.6 eV or less, with 1.5 eV or more for holes, were 0.5 eV too low on average. About a fifth of the library was added after this comparison: most of its magnets, ordered alloys and semimetals, every crystal of over 24 atoms, and those with Pr, Nd or a noble gas. Eleven electron barriers with those metals, seven of them Cr's, were then 0.77 eV off, or 0.43 without Cr on BN, which was 2.2 eV too low. Three more were stopped unfinished.", "properties": {"electron barrier": {"bar": "missed, with an error in a change of substrate of 0.63 eV, against a bar of 0.40 and 1.31 for predicting no change", "least_change_taken_as_resolved": "0.65 eV"}, "hole barrier": {"bar": "missed, with an error in a change of substrate of 0.80 eV, against a bar of 0.40 and 1.71 for predicting no change", "least_change_taken_as_resolved": "0.8 eV"}}, "failed": {"a barrier's change between two metals on one substrate": "an error of 0.44 eV, against a bar of 0.40 and 0.38 for predicting no change", "work of separation": "an error in a change of 1.04 J/m², against a bar of 0.45 and 0.54 for predicting no change"}}, "known_limit": "Against measurements of liquid metals on crystals with a gap, this method's works of separation did worse than predicting no change. They are those of ideal, clean faces, and can be many times the measured ones, above all on diamond, SiC and nitrides. Our DFT code often warns that a k-mesh, which is shifted off Γ, lacks the crystal's symmetry. For 107 bulk crystals with that warning, the HSE06 gaps were within 0.1 eV of VASP's. Its effect on the slabs is untested.", "warnings": ["Nothing tests how far the two crystals would react in time, or whether this interface could be grown. Other faces, endings or oxygen contents can give very different values."], "substrate": {"formula": "MgCO3", "space_group": "R-3c", "lattice_lengths_A": [4.619, 4.619, 14.78], "face": "(10-14)", "cells_in_the_ending": 1, "outer_planes_before_relaxing": "O₂, Mg₂C₂O₂ at 0.8 Å, O₂ at 1.5 Å, O₂ at 2.7 Å", "on_the_relaxed_bare_face": "each element's outermost atom lies at a depth of 0.0 Å for O, 0.7 Å for C and 0.8 Å for Mg", "hse06_gap_eV": 7.15, "r2scan_rvv10_gap_without_spin_orbit_coupling_eV": 5.78, "spin_orbit_coupling_included": false, "bare_ionisation_energy_eV": 8.6, "bare_electron_affinity_eV": 1.45}, "film": {"formula": "LaTe", "space_group": "Fm-3m", "lattice_lengths_A": [6.466, 6.466, 6.466], "face": "(100)", "cells_in_the_ending": 1, "outer_planes_before_relaxing": "LaTe, LaTe at 3.2 Å", "on_the_relaxed_bare_face": "each element's outermost atom lies at a depth of 0.0 Å for Te and 0.5 Å for La", "note": "The lattice lengths are the unstrained crystal's, and the bare levels the strained film's.", "bare_work_function_eV": 2.9}, "fit": "5 cells of LaTe(100) on 3 of MgCO₃(10-14), with [011] along [1-210], in 100.6 Å² and 250 atoms; the film is strained by +1.0% and −4.7% in the plane and +0.5% along its normal", "values": {"electron_barrier_eV": 1.29, "hole_barrier_eV": 5.86, "work_of_separation_J_per_m2": 0.54, "shortest_distance_across_A": 2.74, "interface_dipole_eV": 0.16}, "standard_errors": {}, "definitions": {"electron_barrier_eV": "The substrate's conduction edge less the Fermi level.", "hole_barrier_eV": "The Fermi level less the substrate's valence edge.", "work_of_separation_J_per_m2": "The energy to part the interface into two relaxed slabs, with the film still strained.", "shortest_distance_across_A": "The shortest distance between an atom of the substrate and one of the film.", "interface_dipole_eV": "How far joining raises the film's levels against the substrate's, from where a common vacuum level puts them."}, "search": ["the learned potential PET-MAD, with D3's dispersion, relaxed 32 placings, and has a work of separation of 0.74 J/m² for this one", "MgCO₃ ends, before relaxing and in one cell of its face, in O₂, Mg₂C₂O₂ at 0.8 Å, O₂ at 1.5 Å, O₂ at 2.7 Å", "LaTe ends, before relaxing and in one cell of its face, in LaTe, LaTe at 3.2 Å"], "other_endings": [], "bonding": "shortest distance across 2.74 Å (La–O, the film's atom first); contacts within 1.17 times their covalent radii and 0.7 Å of both atoms' shortest: La–O 5.0 per nm² at 2.74–3.00 Å, Te–Mg 3.0 per nm² at 3.11–3.22 Å", "structure": {"cell_A": [[4.619, 0.0, 0.0], [0.0, 21.782, 0.0], [0.0, 0.0, 44.8]], "symbols": "O O Mg Mg C C O O O O O O Mg Mg C C O O O O O O Mg Mg C C O O O O O O Mg Mg C C O O O O O O Mg Mg C C O O O O O O Mg Mg C C O O O O O O Mg Mg C C O O O O O O Mg Mg C C O O O O O O Mg Mg C C O O O O O O Mg Mg C C O O O O O O Mg Mg C C O O O O O O Mg Mg C C O O O O O O Mg Mg C C O O O O O O Mg Mg C C O O O O O O Mg Mg C C O O O O O O Mg Mg C C O O O O O O Mg Mg C C O O O O O O Mg Mg C C O O O O O O Mg Mg C C O O O O O O Mg Mg C C O O O O O O Mg Mg C C O O O O La Te La Te La Te La Te La Te La Te La Te La Te La Te La Te La Te La Te La Te La Te La Te La Te La Te La Te La Te La Te", "substrate_atoms": 210, "positions_from_the_learned_potential_A": [[1.59, 5.14, 7.21], [3.02, 1.51, 7.21], [4.58, 0.52, 8.05], [0.04, 4.15, 8.05], [2.34, 2.32, 7.89], [2.27, 5.95, 7.89], [1.04, 2.32, 7.83], [3.57, 5.95, 7.83], [2.93, 3.18, 8.68], [1.68, 6.81, 8.68], [3.96, 0.83, 9.97], [0.65, 4.46, 9.97], [2.32, 3.46, 10.67], [2.29, 7.09, 10.67], [0.0, 5.28, 10.7], [4.62, 1.65, 10.7], [3.34, 5.28, 10.67], [1.28, 1.65, 10.67], [0.64, 6.1, 11.45], [3.98, 2.47, 11.45], [1.67, 3.76, 12.66], [2.95, 0.13, 12.66], [4.62, 6.4, 13.42], [4.62, 2.77, 13.42], [2.31, 0.95, 13.42], [2.31, 4.58, 13.42], [1.02, 0.95, 13.42], [3.6, 4.58, 13.42], [2.95, 1.77, 14.17], [1.67, 5.4, 14.17], [3.97, 6.7, 15.37], [0.64, 3.07, 15.37], [2.31, 2.08, 16.13], [2.31, 5.71, 16.13], [4.62, 3.89, 16.13], [4.62, 0.26, 16.13], [3.33, 3.89, 16.13], [1.29, 0.26, 16.13], [0.64, 4.71, 16.89], [3.97, 1.08, 16.89], [1.67, 2.38, 18.09], [2.95, 6.01, 18.09], [4.62, 5.01, 18.84], [4.62, 1.38, 18.84], [2.31, 6.83, 18.84], [2.31, 3.2, 18.84], [1.02, 6.83, 18.84], [3.6, 3.2, 18.84], [2.95, 0.39, 19.6], [1.67, 4.02, 19.6], [3.99, 5.3, 20.83], [0.64, 1.68, 20.89], [2.33, 0.71, 21.54], [2.31, 4.35, 21.52], [0.02, 2.52, 21.62], [4.61, 6.15, 21.55], [3.35, 2.53, 21.67], [1.27, 6.16, 21.62], [0.68, 3.36, 22.35], [3.94, 7.0, 22.26], [1.67, 1.07, 23.78], [2.97, 4.76, 23.69], [0.07, 3.76, 24.2], [4.56, 0.08, 24.29], [2.33, 5.63, 24.39], [2.29, 1.95, 24.47], [1.04, 5.6, 24.4], [3.59, 1.95, 24.48], [2.95, 6.51, 25.08], [1.66, 2.82, 25.17], [1.59, 12.4, 7.21], [3.02, 8.77, 7.21], [4.58, 7.78, 8.05], [0.04, 11.41, 8.05], [2.34, 9.58, 7.89], [2.27, 13.21, 7.89], [1.04, 9.58, 7.83], [3.57, 13.21, 7.83], [2.93, 10.44, 8.68], [1.68, 14.07, 8.68], [3.96, 8.09, 9.97], [0.65, 11.72, 9.97], [2.32, 10.72, 10.67], [2.29, 14.35, 10.67], [0.0, 12.54, 10.7], [4.62, 8.91, 10.7], [3.34, 12.54, 10.67], [1.28, 8.91, 10.67], [0.64, 13.36, 11.45], [3.98, 9.73, 11.45], [1.67, 11.02, 12.66], [2.95, 7.39, 12.66], [4.62, 13.66, 13.42], [4.62, 10.03, 13.42], [2.31, 8.21, 13.42], [2.31, 11.84, 13.42], [1.02, 8.21, 13.42], [3.6, 11.84, 13.42], [2.95, 9.03, 14.17], [1.67, 12.66, 14.17], [3.97, 13.96, 15.37], [0.64, 10.33, 15.37], [2.31, 9.34, 16.13], [2.31, 12.97, 16.13], [4.62, 11.15, 16.13], [4.62, 7.52, 16.13], [3.33, 11.15, 16.13], [1.29, 7.52, 16.13], [0.64, 11.97, 16.89], [3.97, 8.34, 16.89], [1.67, 9.64, 18.09], [2.95, 13.27, 18.09], [4.62, 12.28, 18.84], [4.62, 8.64, 18.84], [2.31, 14.09, 18.84], [2.31, 10.46, 18.84], [1.02, 14.09, 18.84], [3.6, 10.46, 18.84], [2.95, 7.65, 19.6], [1.67, 11.28, 19.6], [3.99, 12.61, 20.82], [0.63, 8.93, 20.79], [2.3, 7.99, 21.48], [2.32, 11.61, 21.46], [0.0, 9.78, 21.51], [4.62, 13.41, 21.58], [3.34, 9.79, 21.57], [1.28, 13.42, 21.62], [0.67, 10.63, 22.22], [3.96, 14.21, 22.36], [1.67, 8.36, 23.55], [2.92, 11.88, 23.46], [0.04, 10.86, 24.05], [4.57, 7.35, 24.08], [2.32, 12.58, 24.33], [2.3, 9.19, 24.3], [1.03, 12.64, 24.4], [3.59, 9.15, 24.35], [3.01, 13.22, 25.2], [1.67, 10.05, 25.0], [1.59, 19.66, 7.21], [3.02, 16.03, 7.21], [4.58, 15.04, 8.05], [0.04, 18.67, 8.05], [2.34, 16.84, 7.89], [2.27, 20.47, 7.89], [1.04, 16.84, 7.83], [3.57, 20.47, 7.83], [2.93, 17.7, 8.68], [1.68, 21.33, 8.68], [3.96, 15.35, 9.97], [0.65, 18.98, 9.97], [2.32, 17.98, 10.67], [2.29, 21.61, 10.67], [0.0, 19.8, 10.7], [4.62, 16.17, 10.7], [3.34, 19.81, 10.67], [1.28, 16.17, 10.67], [0.64, 20.62, 11.45], [3.98, 16.99, 11.45], [1.67, 18.28, 12.66], [2.95, 14.65, 12.66], [4.62, 20.92, 13.42], [4.62, 17.29, 13.42], [2.31, 15.47, 13.42], [2.31, 19.1, 13.42], [1.02, 15.47, 13.42], [3.6, 19.1, 13.42], [2.95, 16.29, 14.17], [1.67, 19.92, 14.17], [3.97, 21.22, 15.37], [0.64, 17.59, 15.37], [2.31, 16.6, 16.13], [2.31, 20.23, 16.13], [4.62, 18.41, 16.13], [4.62, 14.78, 16.13], [3.33, 18.41, 16.13], [1.29, 14.78, 16.13], [0.64, 19.23, 16.89], [3.97, 15.6, 16.89], [1.67, 16.9, 18.09], [2.95, 20.53, 18.09], [4.62, 19.54, 18.84], [4.62, 15.91, 18.84], [2.31, 21.35, 18.84], [2.31, 17.72, 18.84], [1.02, 21.35, 18.84], [3.6, 17.72, 18.84], [2.95, 14.91, 19.6], [1.67, 18.54, 19.6], [4.0, 19.83, 20.91], [0.64, 16.22, 20.89], [2.33, 15.21, 21.52], [2.3, 18.84, 21.55], [0.01, 17.01, 21.66], [4.62, 20.65, 21.67], [3.35, 17.02, 21.71], [1.29, 20.66, 21.71], [0.68, 17.81, 22.43], [3.95, 21.47, 22.41], [1.72, 15.38, 23.7], [2.95, 19.09, 23.77], [0.07, 18.13, 24.32], [4.57, 14.43, 24.24], [2.35, 19.96, 24.5], [2.3, 16.21, 24.49], [1.05, 19.99, 24.53], [3.6, 16.22, 24.58], [3.0, 20.8, 25.21], [1.61, 16.99, 25.23], [0.01, 14.13, 37.15], [2.32, 16.31, 37.59], [2.32, 16.3, 34.23], [0.01, 14.13, 34.06], [0.01, 14.13, 30.97], [2.32, 16.3, 30.94], [2.31, 16.47, 27.76], [0.06, 14.23, 27.68], [0.01, 9.77, 37.15], [2.32, 11.95, 37.59], [2.32, 11.95, 34.23], [0.01, 9.77, 34.06], [0.01, 9.69, 30.91], [2.32, 11.92, 30.76], [2.31, 11.99, 27.48], [4.59, 9.76, 27.67], [0.01, 5.42, 37.15], [2.32, 7.59, 37.59], [2.32, 7.59, 34.23], [0.01, 5.41, 34.06], [0.01, 5.36, 30.85], [2.32, 7.54, 31.0], [2.34, 7.45, 27.88], [0.03, 5.31, 27.6], [0.01, 1.06, 37.15], [2.32, 3.24, 37.59], [2.32, 3.23, 34.23], [0.01, 1.06, 34.06], [0.01, 1.03, 30.85], [2.32, 3.2, 31.0], [2.31, 3.15, 27.86], [0.01, 1.02, 27.58], [0.01, 18.49, 37.15], [2.32, 20.66, 37.59], [2.32, 20.66, 34.23], [0.01, 18.48, 34.06], [0.01, 18.49, 30.83], [2.32, 20.65, 31.0], [2.32, 20.7, 27.85], [4.6, 18.57, 27.56]], "relaxed_positions_A": [[1.59, 5.14, 7.21], [3.02, 1.51, 7.21], [4.58, 0.52, 8.05], [0.04, 4.15, 8.05], [2.34, 2.32, 7.89], [2.27, 5.95, 7.89], [1.04, 2.32, 7.83], [3.57, 5.95, 7.83], [2.93, 3.18, 8.68], [1.68, 6.81, 8.68], [3.96, 0.83, 9.97], [0.65, 4.46, 9.97], [2.32, 3.46, 10.67], [2.29, 7.09, 10.67], [0.0, 5.28, 10.7], [4.62, 1.65, 10.7], [3.34, 5.28, 10.67], [1.28, 1.65, 10.67], [0.64, 6.1, 11.45], [3.98, 2.47, 11.45], [1.67, 3.76, 12.66], [2.95, 0.13, 12.66], [4.62, 6.4, 13.42], [4.62, 2.77, 13.42], [2.31, 0.95, 13.42], [2.31, 4.58, 13.42], [1.02, 0.95, 13.42], [3.6, 4.58, 13.42], [2.95, 1.77, 14.17], [1.67, 5.4, 14.17], [3.97, 6.7, 15.37], [0.64, 3.07, 15.37], [2.31, 2.08, 16.13], [2.31, 5.71, 16.13], [4.62, 3.89, 16.13], [4.62, 0.26, 16.13], [3.33, 3.89, 16.13], [1.29, 0.26, 16.13], [0.64, 4.71, 16.89], [3.97, 1.08, 16.89], [1.67, 2.38, 18.09], [2.95, 6.01, 18.09], [4.62, 5.01, 18.84], [4.62, 1.38, 18.84], [2.31, 6.83, 18.84], [2.31, 3.2, 18.84], [1.02, 6.83, 18.84], [3.6, 3.2, 18.84], [2.95, 0.39, 19.6], [1.67, 4.02, 19.6], [3.98, 5.3, 20.79], [0.64, 1.68, 20.84], [2.31, 0.7, 21.62], [2.32, 4.34, 21.59], [0.01, 2.51, 21.58], [4.62, 6.14, 21.53], [3.34, 2.51, 21.6], [1.28, 6.14, 21.55], [0.65, 3.34, 22.32], [3.97, 6.97, 22.25], [1.67, 1.05, 23.65], [2.97, 4.72, 23.58], [0.04, 3.71, 24.26], [4.6, 0.03, 24.36], [2.32, 5.58, 24.3], [2.31, 1.92, 24.36], [1.03, 5.53, 24.28], [3.61, 1.9, 24.35], [2.92, 6.46, 24.98], [1.69, 2.78, 25.06], [1.59, 12.4, 7.21], [3.02, 8.77, 7.21], [4.58, 7.78, 8.05], [0.04, 11.41, 8.05], [2.34, 9.58, 7.89], [2.27, 13.21, 7.89], [1.04, 9.58, 7.83], [3.57, 13.21, 7.83], [2.93, 10.44, 8.68], [1.68, 14.07, 8.68], [3.96, 8.09, 9.97], [0.65, 11.72, 9.97], [2.32, 10.72, 10.67], [2.29, 14.35, 10.67], [0.0, 12.54, 10.7], [4.62, 8.91, 10.7], [3.34, 12.54, 10.67], [1.28, 8.91, 10.67], [0.64, 13.36, 11.45], [3.98, 9.73, 11.45], [1.67, 11.02, 12.66], [2.95, 7.39, 12.66], [4.62, 13.66, 13.42], [4.62, 10.03, 13.42], [2.31, 8.21, 13.42], [2.31, 11.84, 13.42], [1.02, 8.21, 13.42], [3.6, 11.84, 13.42], [2.95, 9.03, 14.17], [1.67, 12.66, 14.17], [3.97, 13.96, 15.37], [0.64, 10.33, 15.37], [2.31, 9.34, 16.13], [2.31, 12.97, 16.13], [4.62, 11.15, 16.13], [4.62, 7.52, 16.13], [3.33, 11.15, 16.13], [1.29, 7.52, 16.13], [0.64, 11.97, 16.89], [3.97, 8.34, 16.89], [1.67, 9.64, 18.09], [2.95, 13.27, 18.09], [4.62, 12.28, 18.84], [4.62, 8.64, 18.84], [2.31, 14.09, 18.84], [2.31, 10.46, 18.84], [1.02, 14.09, 18.84], [3.6, 10.46, 18.84], [2.95, 7.65, 19.6], [1.67, 11.28, 19.6], [3.97, 12.6, 20.79], [0.64, 8.94, 20.76], [2.29, 7.96, 21.54], [2.31, 11.59, 21.52], [-0.01, 9.77, 21.5], [4.62, 13.4, 21.56], [3.33, 9.76, 21.51], [1.28, 13.4, 21.55], [0.64, 10.6, 22.24], [3.98, 14.2, 22.33], [1.66, 8.27, 23.48], [2.94, 11.84, 23.44], [0.0, 10.85, 24.16], [4.6, 7.3, 24.16], [2.31, 12.6, 24.26], [2.31, 9.13, 24.21], [1.02, 12.62, 24.29], [3.6, 9.08, 24.23], [2.98, 13.31, 25.08], [1.69, 10.0, 24.88], [1.59, 19.66, 7.21], [3.02, 16.03, 7.21], [4.58, 15.04, 8.05], [0.04, 18.67, 8.05], [2.34, 16.84, 7.89], [2.27, 20.47, 7.89], [1.04, 16.84, 7.83], [3.57, 20.47, 7.83], [2.93, 17.7, 8.68], [1.68, 21.33, 8.68], [3.96, 15.35, 9.97], [0.65, 18.98, 9.97], [2.32, 17.98, 10.67], [2.29, 21.61, 10.67], [0.0, 19.8, 10.7], [4.62, 16.17, 10.7], [3.34, 19.81, 10.67], [1.28, 16.17, 10.67], [0.64, 20.62, 11.45], [3.98, 16.99, 11.45], [1.67, 18.28, 12.66], [2.95, 14.65, 12.66], [4.62, 20.92, 13.42], [4.62, 17.29, 13.42], [2.31, 15.47, 13.42], [2.31, 19.1, 13.42], [1.02, 15.47, 13.42], [3.6, 19.1, 13.42], [2.95, 16.29, 14.17], [1.67, 19.92, 14.17], [3.97, 21.22, 15.37], [0.64, 17.59, 15.37], [2.31, 16.6, 16.13], [2.31, 20.23, 16.13], [4.62, 18.41, 16.13], [4.62, 14.78, 16.13], [3.33, 18.41, 16.13], [1.29, 14.78, 16.13], [0.64, 19.23, 16.89], [3.97, 15.6, 16.89], [1.67, 16.9, 18.09], [2.95, 20.53, 18.09], [4.62, 19.54, 18.84], [4.62, 15.91, 18.84], [2.31, 21.35, 18.84], [2.31, 17.72, 18.84], [1.02, 21.35, 18.84], [3.6, 17.72, 18.84], [2.95, 14.91, 19.6], [1.67, 18.54, 19.6], [3.99, 19.84, 20.86], [0.64, 16.22, 20.84], [2.31, 15.2, 21.59], [2.32, 18.83, 21.63], [0.01, 17.01, 21.62], [4.62, 20.65, 21.62], [3.34, 17.01, 21.61], [1.29, 20.65, 21.63], [0.66, 17.81, 22.39], [3.98, 21.47, 22.38], [1.7, 15.39, 23.59], [2.95, 19.09, 23.65], [0.04, 18.09, 24.38], [4.59, 14.41, 24.33], [2.33, 19.95, 24.39], [2.31, 16.22, 24.38], [1.03, 19.96, 24.4], [3.6, 16.23, 24.42], [2.97, 20.79, 25.11], [1.65, 17.01, 25.13], [0.03, 14.14, 37.09], [2.34, 16.32, 37.53], [2.34, 16.32, 34.17], [0.03, 14.14, 34.0], [0.04, 14.16, 30.79], [2.35, 16.33, 30.93], [2.34, 16.46, 27.76], [0.08, 14.27, 27.51], [0.03, 9.79, 37.09], [2.34, 11.96, 37.53], [2.34, 11.96, 34.17], [0.03, 9.78, 34.0], [0.03, 9.79, 30.78], [2.34, 11.97, 30.89], [2.37, 12.05, 27.71], [4.63, 9.79, 27.52], [0.03, 5.43, 37.09], [2.34, 7.61, 37.53], [2.34, 7.6, 34.17], [0.03, 5.43, 34.0], [0.03, 5.41, 30.74], [2.34, 7.6, 30.91], [2.36, 7.51, 27.73], [0.05, 5.33, 27.47], [0.03, 1.07, 37.09], [2.34, 3.25, 37.53], [2.34, 3.25, 34.17], [0.03, 1.07, 34.0], [0.03, 1.06, 30.74], [2.34, 3.24, 30.94], [2.33, 3.17, 27.76], [0.04, 1.03, 27.42], [0.03, 18.5, 37.09], [2.34, 20.68, 37.53], [2.34, 20.67, 34.17], [0.03, 18.5, 34.0], [0.03, 18.51, 30.76], [2.34, 20.67, 30.95], [2.35, 20.71, 27.78], [4.63, 18.58, 27.45]], "largest_force_eV_per_A": 0.169}, "run_times": ["structure search with the learned potential PET-MAD and D3 (250 atoms): 1,054 s on 16 vCPUs (AMD EPYC).", "r²SCAN+rVV10 potentials and edges of a bulk crystal in our DFT code (10 atoms): 5 s on 16 vCPUs (AMD EPYC).", "HSE06 band edges of a bulk crystal in our DFT code (10 atoms): 7 s on 16 vCPUs (AMD EPYC).", "r²SCAN+rVV10 relaxation of a slab in our DFT code, 4 runs (40 to 250 atoms): 46 to 3,762 s each on 16 vCPUs (AMD EPYC, Intel Xeon).", "r²SCAN+rVV10 single point of a slab in our DFT code (250 atoms): 348 s on 60 vCPUs (Intel Xeon).", "r²SCAN+rVV10 single point of a slab in our DFT code, 2 runs (40 to 210 atoms): 36 to 382 s each on 16 vCPUs (Intel Xeon)."]}